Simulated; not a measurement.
{"formula": "La3Pd2Cu", "space_group": "P2_1/m", "property": "orbital make-up of the electronic states", "method": {"name": "r²SCAN, with Löwdin's projections of the states", "program": "our DFT code", "known_error": "In our tests on 61 crystals, our DFT code and VASP agreed within 0.05 eV on a centre and 1 point on a share nine times in ten, but another choice of orbitals often changes a share by 10 to 60% of itself, and typically moves a centre by 0.1 eV, or by 0.3 for an early metal's d and 0.7 for a metal's p."}, "notes": ["Our DFT code projects the states on free atoms' orbitals, made orthogonal by Löwdin's method, and our own script averages over energy, so counts and shares are approximate.", "A shell's centre is the mean energy of the middle 80% of its filled states, over all its element's atoms, and its marks are the means around their 10% and 90% points. Its count includes its share of the bonds, so a formally empty shell has one too.", "Energies are from the Fermi level, and states are counted down to −12 eV, or −17 for La 5d. A shell may have gaps between its marks, so its centre is a mean and needn't be a level. Weight in a distant band can pull a mark far out, and the centre too.", "Densities of states are of both spins, and are converged to about 5%, except beside narrow peaks and in dips. Those at the Fermi level are averaged over about 0.1 eV, so beside a steep edge they take in its tail.", "The rest of the states lies in shells that aren't named, such as most elements' outer s, or in no orbital, as between the atoms. Most metals' empty p shells aren't projected on, so their neighbours' counts and shares take in part of that weight.", "The d shell of La is wide enough to take in part of the neighbours' states, so its weight in the filled states and at the Fermi level can be too high.", "The f shell of La is empty in the free atom, so its count is mixed in from other states, and its weight in the filled states and at the Fermi level depends much on the projection."], "caution": "The crystal's structure or ground state is in some doubt; see the notes after the results.", "structure": {"cell": {"a": 5.785, "b": 4.684, "c": 11.374, "beta": 97.48}, "sites": [["La", "2e", 0.0836, 0.25, 0.2901], ["La", "2e", 0.2429, 0.25, 0.9544], ["La", "2e", 0.3847, 0.25, 0.6211], ["Pd", "2e", 0.5512, 0.25, 0.1887], ["Pd", "2e", 0.8521, 0.25, 0.5325], ["Cu", "2e", 0.708, 0.25, 0.8563]], "relaxed_in": "r²SCAN", "starting_structure": "a guess, made by putting other elements into another crystal's structure, and relaxing or resizing it with learned potentials"}, "values": {"filled_shells": {"La 5d": {"electrons_per_atom": 2.2, "centre_eV": -1.92, "lower_mark_eV": -4.0, "upper_mark_eV": -0.2}, "La 4f": {"electrons_per_atom": 0.1, "centre_eV": -2.05, "lower_mark_eV": -3.8, "upper_mark_eV": -0.2}, "Pd 4d": {"electrons_per_atom": 9.2, "centre_eV": -3.39, "lower_mark_eV": -4.0, "upper_mark_eV": -2.6}, "Cu 3d": {"electrons_per_atom": 9.7, "centre_eV": -3.11, "lower_mark_eV": -3.8, "upper_mark_eV": -2.6}}, "states_at_the_fermi_level_per_eV_per_atom": 0.76, "mean_states_per_eV_per_atom_in_ranges_from_the_fermi_level": {"−1.5 to 0 eV": 0.5, "−0.3 to 0 eV": 0.8, "0 to 0.3 eV": 0.85, "0 to 1.5 eV": 1.17}, "shares_at_the_fermi_level_percent": {"La 5d": 68, "La 4f": 6, "Pd 4d": 5, "Cu 3d": 2, "the rest": 19}, "states_at_the_fermi_level_per_eV_per_atom_of_its_element": {"La 5d": 1.04, "La 4f": 0.093, "Pd 4d": 0.11, "Cu 3d": 0.07}}, "ground_state": {"method": "r²SCAN", "program": "our DFT code", "energy_above_hull_meV_per_atom": 8, "magnetic_order": "ferromagnetic", "kind_of_order_is_decided_in_this_method": false}, "notes_on_the_results": {"notes": ["Within 1.5 eV of the Fermi level the density of states, per eV and atom and averaged over about 0.1 eV, is highest (1.66) at +1.35 eV. Within 1.5 eV of the Fermi level it is lowest (0.088) at −1.20 eV.", "The remaining notes are on the crystal's structure and ground state.", "Learned potentials relaxed some other structures of this formula and put them higher, and DFT didn't calculate them, so one may still be lower.", "The magnetic order is undecided, since the lowest states are too close to rank with confidence. DFT often gives a metal weak moments that the real one lacks, so this one's may not be real."]}, "run_times": {"this_property": ["Our DFT code, r²SCAN single point with density of states (12 atoms, 192 k-points, 1,008-point k-mesh for the density of states, spin-polarised): 4.0 min on 16 vCPUs (AMD EPYC)."]}}